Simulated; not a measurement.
{"series": "Adsorption of compounds of Co on Si(100)-(2×1), with one Cl on each dimer atom", "what_changes": "the ligands", "about": "These values are gathered from the members' own records, and the series may have further members that aren't given here. A pair of members is compared in the methods that have both. The methods disagree on it if two put it in opposite orders, each by more than any stated margin, and it's otherwise too close to tell if one is within that margin. Signs are counted likewise. A percentage is null where the mean size is within the margin. Agreement between methods doesn't show that they're right.", "quantities": [{"quantity": "adsorption energy, in eV", "methods_and_checks": ["Plane-wave PAW DFT, with one adsorbate in a periodic slab's cell. A learned potential proposed the poses, r²SCAN+rVV10 relaxed the best, and the other functionals took its lowest structure, which they relaxed again on metals and left as it was elsewhere, so another form may be lower in them. Each value is for the lowest structure found in which the adsorbate stays whole, counted from the clean slab and the free adsorbate, and is negative for binding. A member that reacted in every start, or in effect in its lowest structure, is missing. Reactions weren't searched for and no barrier was calculated, so a member with no remark on a lower product may be only metastable too. Members can also differ in their cell, as each one's coverage shows, and unlike surfaces in their slab's thickness and in how fully they're ended."], "members": [{"member": "Co(CO)3(NO)", "note": "0.8 per nm²; no bond to the surface; its class is unchecked against measurements", "r²SCAN+rVV10": -0.32, "rev-vdW-DF2": -0.26, "RPBE-D3": -0.27, "HSE06-D3": -0.33, "ωB97M-V": -0.33}, {"member": "CoCp(CO)2", "note": "0.8 per nm²; no bond to the surface; its class is unchecked against measurements", "r²SCAN+rVV10": -0.45, "rev-vdW-DF2": -0.39, "RPBE-D3": -0.39, "HSE06-D3": -0.45, "ωB97M-V": -0.47}, {"member": "CoCp2", "note": "0.8 per nm²; no bond to the surface; its class is unchecked against measurements; its own record has a doubt", "r²SCAN+rVV10": -0.92, "rev-vdW-DF2": -0.95, "RPBE-D3": -0.89, "HSE06-D3": -0.6}], "agreement": {"margin": 0.05, "all methods": {"on_each_member's_sign": {"agree": 3, "disagree": 0}, "on_each_pair's_order": {"agree": 3, "disagree": 0}}, "rev-vdW-DF2 against r²SCAN+rVV10": {"on_each_member's_sign": {"agree": 3, "disagree": 0}, "on_each_pair's_order": {"agree": 3, "disagree": 0}, "mean_difference": 0.03, "mean_absolute_difference_as_percent_of_the_mean_size": 8.9, "mean_absolute_difference_in_changes_between_members_as_percent_of_their_mean_size": 15.0}, "RPBE-D3 against r²SCAN+rVV10": {"on_each_member's_sign": {"agree": 3, "disagree": 0}, "on_each_pair's_order": {"agree": 3, "disagree": 0}, "mean_difference": 0.0467, "mean_absolute_difference_as_percent_of_the_mean_size": 8.3, "mean_absolute_difference_in_changes_between_members_as_percent_of_their_mean_size": 5.0}, "HSE06-D3 against r²SCAN+rVV10": {"on_each_member's_sign": {"agree": 3, "disagree": 0}, "on_each_pair's_order": {"agree": 3, "disagree": 0}, "mean_difference": 0.103, "mean_absolute_difference_as_percent_of_the_mean_size": 19.5, "mean_absolute_difference_in_changes_between_members_as_percent_of_their_mean_size": 55.0}, "ωB97M-V against r²SCAN+rVV10": {"on_each_member's_sign": {"agree": 2, "disagree": 0}, "on_each_pair's_order": {"agree": 1, "disagree": 0}, "mean_difference": -0.015, "mean_absolute_difference_as_percent_of_the_mean_size": 3.9, "mean_absolute_difference_in_changes_between_members_as_percent_of_their_mean_size": 7.7}}}]}